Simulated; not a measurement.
{"formula": "Fr4AuI3", "space_group": "Cmmm", "property": "orbital make-up of the electronic states", "method": {"name": "r²SCAN+rVV10, with Löwdin's projections of the states", "program": "our DFT code", "known_error": "In our tests on 61 crystals, our DFT code and VASP agreed within 0.05 eV on a centre and 1 point on a share nine times in ten, but another choice of orbitals often changes a share by 10 to 60% of itself, and typically moves a centre by 0.1 eV, or by 0.3 for an early metal's d and 0.7 for a metal's p."}, "notes": ["Our DFT code projects the states on free atoms' orbitals, made orthogonal by Löwdin's method, and our own script averages over energy, so counts and shares are approximate.", "A shell's centre is the mean energy of the middle 80% of its filled states, over all its element's atoms, and its marks are the means around their 10% and 90% points. Its count includes its share of the bonds, so a formally empty shell has one too.", "Energies are from the valence-band top, and states are counted down to −12 eV, or −17 for I 5p. A shell may have gaps between its marks, so its centre is a mean and needn't be a level. Weight in a distant band can pull a mark far out, and the centre too.", "The shares of the highest filled and the lowest empty state are means over any states that are degenerate with them. Those within 0.3 eV can differ, since a flatter band nearby can outweigh that state.", "These states are calculated without spin–orbit coupling, which would split Au 5d and I 5p.", "The remaining notes are on the crystal's structure and ground state.", "Nearly all the compounds of Fr from which the hull is built are copies of like elements' compounds, so a missing competing phase is likelier than usual.", "In our tests on compounds of Rh, Ir, Pd, Pt or Au with oxygen or a halogen, the gap in r²SCAN+rVV10 was typically 30 to 50% narrower than HSE06's, which may itself be too wide."], "caution": "Some of these results are doubtful; see the notes after them.", "structure": {"cell": {"a": 10.886, "b": 15.369, "c": 5.429}, "sites": [["Fr", "4g", 0.2632, 0, 0], ["Fr", "4j", 0, 0.2576, 0.5], ["Au", "2c", 0.5, 0, 0.5], ["I", "2d", 0, 0, 0.5], ["I", "4e", 0.25, 0.25, 0]], "relaxed_in": "r²SCAN+rVV10", "starting_structure": "a guess, made by putting other elements into another crystal's structure, with its cell estimated from like compounds, by learned potentials and a fit to DFT's volumes"}, "values": {"filled_shells": {"Au 5d": {"electrons_per_atom": 10.0, "centre_eV": -1.06, "lower_mark_eV": -1.1, "upper_mark_eV": -1.0}, "I 5p": {"electrons_per_atom": 5.7, "centre_eV": -0.9, "lower_mark_eV": -1.3, "upper_mark_eV": -0.7}}, "shares_within_0.3_eV_of_the_valence_band_top_percent": {"I 5p": 14, "the rest": 86}, "shares_within_0.3_eV_of_the_conduction_band_bottom_percent": {"I 5p": 4, "the rest": 96}, "shares_of_the_highest_filled_state_percent": {"I 5p": 11, "the rest": 89}, "shares_of_the_lowest_empty_state_percent": {"I 5p": 3, "the rest": 97}}, "ground_state": {"method": "r²SCAN+rVV10", "program": "our DFT code", "energy_above_hull_meV_per_atom": 79, "magnetic_order": "none"}, "notes_on_the_results": {"notes": ["The rest of the states lies in shells that aren't named, such as most elements' outer s, or in no orbital, as between the atoms. At the valence-band top and conduction-band bottom it is so large that the named shells are a poor description. Most metals' empty p shells aren't projected on, so their neighbours' counts and shares take in part of that weight."]}, "run_times": {"this_property": ["Our DFT code, r²SCAN+rVV10 single point with density of states (8 atoms, 45 k-points, 490-point k-mesh for the density of states): 20 s on 16 vCPUs (AMD EPYC)."]}}